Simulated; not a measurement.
{"material": "F-43m ErAuSn(100) on P-4m2 InGaSb₂(100) [zincblende (110)]", "family": "junctions of semiconductors and insulators", "design": {"substrate": "InGaSb2", "film": "ErAuSn", "fit": 1}, "method": "One abrupt interface between two stoichiometric slabs in vacuum, at 0 K, with the film strained to the substrate. Indices are on the axes of each space group's standard setting. Each crystal was relaxed beforehand in r²SCAN+rVV10 in VASP. The learned potential PET-MAD ranked its faces and endings, and with D3 chose the arrangement, and but for magnetic metals and some other magnets set the film's thinning and inner displacements and each slab's far face, which DFT holds as they are. r²SCAN+rVV10 in our DFT code (PAW, 480 eV, dipole correction) relaxed up to 6 Å on each side of the interface, and the same atoms of each slab alone, for up to three pairs of endings. The values are those of the pair with the highest work of separation less the cost of its two cuts, which is the potential's less what the bare slabs gain in DFT. Band edges are those of the unstrained bulk crystals in HSE06, plus any spin–orbit shift from r²SCAN in VASP, lined up by the atoms' potentials in each slab's middle, and followed to the interface along any field there.", "check_against_measurements": {"summary": "The valence offsets were compared with published measurements on 103 pairs, whatever face was measured, and the conduction offsets on 40, many of them derived from measured gaps. They were 0.91 and 0.93 eV off (root mean square). Half of the valence offsets were within 0.38 eV, but 19 missed by over 1 eV, and the worst by 3.9 eV. Sorted afterwards, those with a face that is said to be made neutral by a partly filled plane, or with a warning of a field, did no better than predicting no change, and those with a gap of over 6 eV were about 1.2 eV off. The work and the dipole are unchecked. About a fifth of the library was added after this comparison: most of its magnets, ordered alloys and semimetals, every crystal of over 24 atoms, and those with Pr, Nd or a noble gas.", "properties": {"valence offset": {"bar": "missed, with a mean error in a change of 0.92 eV, against a bar of 0.35 and 1.76 for predicting no change", "least_change_taken_as_resolved": "0.95 eV"}, "conduction offset": {"bar": "missed, with a mean error in a change of 0.70 eV, against a bar of 0.35 and 1.42 for predicting no change", "least_change_taken_as_resolved": "0.95 eV"}}}, "known_limit": "Where our DFT code holds a lanthanide's 4f shell in the core, it uses pslibrary's PAW files with an added f projector. That projector was set by agreement with VASP, so a repeat in VASP isn't wholly independent.", "warnings": ["Under this face, InGaSb₂'s ordered cell has planes with unlike shares of In and Ga, where a random alloy's are alike. So its bare levels and the values belong to this ordering and ending, and needn't be the alloy's.", "The 4f electrons of Er are held in the core, as for a trivalent atom, by pslibrary's PAW files with an added f projector that was set by agreement with VASP.", "InGaSb₂ is a small ordered cell, which stands for a crystal whose mixed atoms are usually disordered. Its gap and band edges may differ from a random one's by a few tenths of an eV.", "Nothing tests how far the two crystals would react in time, or whether this interface could be grown. Other faces, endings or oxygen contents can give very different values."], "caution": "Some of these results are doubtful; see the notes after them.", "substrate": {"formula": "InGaSb2", "space_group": "P-4m2", "lattice_lengths_A": [4.445, 4.445, 6.388], "face": "(100)", "cells_in_the_ending": 1, "outer_planes_before_relaxing": "InSb, GaSb at 2.2 Å", "on_the_relaxed_bare_face": "each element's outermost atom lies at a depth of 0.0 Å for Sb, 0.7 Å for In and 2.4 Å for Ga", "hse06_gap_eV": 0.11, "r2scan_rvv10_gap_without_spin_orbit_coupling_eV": 0.06, "spin_orbit_coupling_included": true, "bare_ionisation_energy_eV": 4.44, "bare_electron_affinity_eV": 4.33}, "film": {"formula": "ErAuSn", "space_group": "F-43m", "lattice_lengths_A": [6.618, 6.618, 6.618], "face": "(100)", "cells_in_the_ending": 2, "outer_planes_before_relaxing": "Au, Er₂Sn₂ at 1.7 Å", "on_the_relaxed_bare_face": "each element's outermost atom lies at a depth of 0.0 Å for Au, 1.2 Å for Sn and 1.3 Å for Er", "note": "The lattice lengths are the unstrained crystal's, and the bare levels the strained film's.", "hse06_gap_eV": 0.03, "r2scan_rvv10_gap_without_spin_orbit_coupling_eV": 0.1, "spin_orbit_coupling_included": true, "bare_ionisation_energy_eV": 3.74, "bare_electron_affinity_eV": 3.71}, "fit": "4 cells of ErAuSn(100) on 3 of InGaSb₂(100), with [010] along [001], in 85.2 Å² and 144 atoms; the film is strained by +0.7% and −3.5% in the plane and +1.6% along its normal", "values": {"valence_offset_eV": 0.07, "conduction_offset_eV": -0.02, "work_of_separation_J_per_m2": 1.14, "shortest_distance_across_A": 2.76, "interface_dipole_eV": -0.63, "alignment": "between types I and II, as the two conduction edges are nearly level"}, "standard_errors": {"work_of_separation_J_per_m2": 0.01, "valence_offset_eV": 0.01, "conduction_offset_eV": 0.01, "interface_dipole_eV": 0.07, "shortest_distance_across_A": 0.09}, "definitions": {"valence_offset_eV": "The film's valence edge less the substrate's.", "conduction_offset_eV": "The film's conduction edge less the substrate's.", "work_of_separation_J_per_m2": "The energy to part the interface into two relaxed slabs, with the film still strained.", "shortest_distance_across_A": "The shortest distance between an atom of the substrate and one of the film.", "interface_dipole_eV": "How far joining raises the film's levels against the substrate's, from where a common vacuum level puts them.", "standard_errors": "Rough allowances for tied endings, a field in a slab, charge in r²SCAN's bands or a semimetal's gap on the k-mesh. They aren't statistical, and leave out the method's own error."}, "search": ["the learned potential PET-MAD, with D3's dispersion, relaxed 32 placings of 2 pairs of endings, and has a work of separation of 1.22 J/m² for this one", "InGaSb₂ ends, before relaxing and in one cell of its face, in InSb, GaSb at 2.2 Å", "ErAuSn(100) is made neutral by a partly filled outer plane, and ends, before relaxing and in 2 cells of its face, in Au, Er₂Sn₂ at 1.7 Å", "InGaSb₂'s indices are on its ordered cell's axes, and its (100) is the (110) face of its parent zincblende", "the potential has no spin, and was given Y in place of Er"], "other_endings": ["in the same DFT with InGaSb₂ ending in GaSb, InSb at 2.2 Å, which ranks 0.01 J/m² behind: valence offset +0.09 eV, conduction offset +0.01 eV, dipole −0.76 eV and work of separation 1.13 J/m², with a bare ionisation energy of 4.59 eV for InGaSb₂ and Au–Ga nearest across (its joined cell's furthest atom, of Ga, moved 0.43 Å; less sure, for next to no gap in the joined cell and states deep in a bare slab's gap)", "another pair of endings ties with the first, in this ranking or in the potential's alone, so its values could have come first"], "bonding": "shortest distance across 2.76 Å (Au–In, the film's atom first); contacts within 1.17 times their covalent radii and 0.7 Å of both atoms' shortest: Au–In 2.3 per nm² at 2.76–2.99 Å, Au–Sb 2.3 per nm² at 2.81–2.91 Å, Sn–In 2.3 per nm² at 2.98–3.24 Å, Er–Sb 3.5 per nm² at 3.13–3.74 Å, Er–In 4.7 per nm² at 3.17–3.66 Å, Sn–Sb 1.2 per nm² at 3.19 Å", "structure": {"cell_A": [[0.0, 6.388, 0.0], [-13.334, 0.0, 0.0], [0.0, 0.0, 60.48]], "symbols": "Ga Sb In Sb Ga Sb In Sb Ga Sb In Sb Ga Sb In Sb Ga Sb In Sb Ga Sb In Sb Ga Sb In Sb Ga Sb In Sb Ga Sb In Sb Ga Sb In Sb Ga Sb In Sb Ga Sb In Sb Ga Sb In Sb Ga Sb In Sb Ga Sb In Sb Au Er Sn Er Sn Au Au Er Sn Er Sn Au Au Er Sn Er Sn Au Au Er Sn Er Sn Au Au Er Sn Er Sn Au Au Er Sn Er Sn Au Au Er Sn Er Sn Au Au Er Sn Er Sn Au Au Er Sn Er Sn Au Au Er Sn Er Sn Au Au Er Sn Er Sn Au Au Er Sn Er Sn Au Au Er Sn Er Sn Au Au Er Sn Er Sn Au", "substrate_atoms": 60, "positions_from_the_learned_potential_A": [[-6.67, 2.76, 8.6], [-8.89, 1.56, 7.74], [-8.89, 0.08, 10.17], [-6.67, 4.74, 10.33], [-6.67, 3.19, 12.5], [-8.89, 1.71, 12.5], [-8.89, 0.0, 14.72], [-6.67, 4.68, 14.72], [-6.67, 3.19, 16.95], [-8.89, 1.71, 16.95], [-8.89, 0.0, 19.17], [-6.67, 4.68, 19.17], [-6.67, 3.19, 21.39], [-8.89, 1.71, 21.39], [-8.93, 6.33, 23.55], [-6.64, 4.72, 23.54], [-6.64, 3.09, 25.6], [-8.91, 1.71, 25.7], [-8.74, 0.1, 27.97], [-6.85, 4.41, 27.86], [-2.23, 2.76, 8.6], [-4.45, 1.56, 7.74], [-4.44, 0.08, 10.17], [-2.22, 4.74, 10.33], [-2.22, 3.19, 12.5], [-4.44, 1.71, 12.5], [-4.44, 0.0, 14.72], [-2.22, 4.68, 14.72], [-2.22, 3.19, 16.95], [-4.44, 1.71, 16.95], [-4.44, 0.0, 19.17], [-2.22, 4.68, 19.17], [-2.22, 3.19, 21.39], [-4.44, 1.71, 21.39], [-4.41, 0.03, 23.64], [-2.22, 4.67, 23.63], [-2.28, 3.2, 25.86], [-4.47, 1.62, 25.97], [-4.78, 6.31, 28.31], [-2.22, 4.73, 28.12], [-11.11, 2.76, 8.6], [-0.0, 1.56, 7.74], [-13.33, 0.08, 10.17], [-11.11, 4.74, 10.33], [-11.11, 3.19, 12.5], [0.0, 1.71, 12.5], [0.0, 0.0, 14.72], [-11.11, 4.68, 14.72], [-11.11, 3.19, 16.95], [0.0, 1.71, 16.95], [0.0, 0.0, 19.17], [-11.11, 4.68, 19.17], [-11.11, 3.19, 21.39], [0.0, 1.71, 21.39], [-0.02, 0.05, 23.66], [-11.16, 4.68, 23.63], [-11.06, 3.28, 25.9], [-13.31, 1.8, 25.91], [-13.33, 0.16, 28.18], [-11.07, 4.71, 28.25], [-11.37, 2.41, 52.74], [-2.9, 0.72, 51.3], [-13.09, 0.78, 51.38], [-13.16, 4.12, 51.31], [-2.97, 4.04, 51.39], [-11.36, 5.61, 49.63], [-1.36, 2.42, 49.59], [-9.7, 4.01, 47.91], [-13.03, 4.02, 47.9], [-13.02, 0.82, 47.91], [-3.02, 0.81, 47.9], [-11.36, 2.41, 46.2], [-1.36, 5.61, 46.2], [-3.03, 0.82, 44.52], [-13.03, 0.82, 44.52], [-13.03, 4.01, 44.52], [-3.03, 4.01, 44.52], [-11.36, 5.61, 42.84], [-1.36, 2.41, 42.84], [-3.03, 4.01, 41.16], [-13.03, 4.01, 41.16], [-13.03, 0.82, 41.16], [-3.03, 0.82, 41.16], [-11.36, 2.41, 39.48], [-1.36, 5.61, 39.48], [-3.03, 0.82, 37.79], [-13.03, 0.82, 37.79], [-13.03, 4.01, 37.79], [-3.03, 4.01, 37.79], [-11.36, 5.61, 36.11], [-1.36, 2.41, 36.11], [-3.02, 4.0, 34.44], [-13.02, 4.03, 34.4], [-13.02, 0.83, 34.41], [-3.02, 0.79, 34.41], [-11.39, 2.5, 32.67], [-1.34, 5.57, 32.7], [-3.13, 0.69, 31.0], [-13.1, 0.9, 31.06], [-12.9, 4.18, 30.82], [-3.06, 3.98, 31.1], [-1.41, 2.43, 29.41], [-4.7, 2.41, 52.74], [-9.56, 0.72, 51.3], [-6.42, 0.78, 51.38], [-6.49, 4.12, 51.31], [-9.64, 4.04, 51.39], [-4.69, 5.61, 49.63], [-8.03, 2.42, 49.59], [-3.04, 4.01, 47.91], [-6.37, 4.02, 47.9], [-6.35, 0.82, 47.91], [-9.69, 0.81, 47.9], [-4.69, 2.41, 46.2], [-8.03, 5.61, 46.2], [-9.69, 0.82, 44.52], [-6.36, 0.82, 44.52], [-6.36, 4.01, 44.52], [-9.69, 4.01, 44.52], [-4.69, 5.61, 42.84], [-8.03, 2.41, 42.84], [-9.69, 4.01, 41.16], [-6.36, 4.01, 41.16], [-6.36, 0.82, 41.16], [-9.69, 0.82, 41.16], [-4.69, 2.41, 39.48], [-8.03, 5.61, 39.48], [-9.69, 0.82, 37.79], [-6.36, 0.82, 37.79], [-6.36, 4.01, 37.79], [-9.69, 4.01, 37.79], [-4.69, 5.61, 36.11], [-8.03, 2.41, 36.11], [-9.68, 4.03, 34.4], [-6.36, 4.0, 34.38], [-6.39, 0.79, 34.42], [-9.71, 0.83, 34.36], [-4.71, 2.36, 32.74], [-8.01, 5.62, 32.64], [-9.88, 0.69, 30.96], [-6.33, 0.88, 30.95], [-6.21, 4.12, 30.92], [-9.65, 3.94, 30.96], [-8.07, 2.33, 29.42]], "relaxed_positions_A": [[-6.67, 2.76, 8.6], [-8.89, 1.56, 7.74], [-8.89, 0.08, 10.17], [-6.67, 4.74, 10.33], [-6.67, 3.19, 12.5], [-8.89, 1.71, 12.5], [-8.89, 0.0, 14.72], [-6.67, 4.68, 14.72], [-6.67, 3.19, 16.95], [-8.89, 1.71, 16.95], [-8.89, 0.0, 19.17], [-6.67, 4.68, 19.17], [-6.67, 3.19, 21.39], [-8.89, 1.71, 21.39], [-8.89, 6.33, 23.55], [-6.61, 4.7, 23.58], [-6.62, 3.09, 25.68], [-8.89, 1.7, 25.7], [-8.77, 0.17, 28.02], [-6.9, 4.41, 27.93], [-2.23, 2.76, 8.6], [-4.45, 1.56, 7.74], [-4.44, 0.08, 10.17], [-2.22, 4.74, 10.33], [-2.22, 3.19, 12.5], [-4.44, 1.71, 12.5], [-4.44, 0.0, 14.72], [-2.22, 4.68, 14.72], [-2.22, 3.19, 16.95], [-4.44, 1.71, 16.95], [-4.44, 0.0, 19.17], [-2.22, 4.68, 19.17], [-2.22, 3.19, 21.39], [-4.44, 1.71, 21.39], [-4.42, 0.06, 23.69], [-2.23, 4.7, 23.6], [-2.25, 3.25, 25.84], [-4.42, 1.63, 26.07], [-4.71, 6.18, 28.39], [-2.03, 4.79, 28.08], [-11.11, 2.76, 8.6], [-0.0, 1.56, 7.74], [-13.33, 0.08, 10.17], [-11.11, 4.74, 10.33], [-11.11, 3.19, 12.5], [0.0, 1.71, 12.5], [0.0, 0.0, 14.72], [-11.11, 4.68, 14.72], [-11.11, 3.19, 16.95], [0.0, 1.71, 16.95], [0.0, 0.0, 19.17], [-11.11, 4.68, 19.17], [-11.11, 3.19, 21.39], [0.0, 1.71, 21.39], [-0.01, 0.04, 23.67], [-11.14, 4.7, 23.61], [-11.01, 3.32, 25.88], [-13.27, 1.86, 25.85], [-13.24, 0.32, 28.18], [-11.09, 4.74, 28.25], [-11.4, 2.37, 52.67], [-2.93, 0.68, 51.23], [-13.12, 0.75, 51.31], [-13.19, 4.08, 51.24], [-3.0, 4.01, 51.32], [-11.39, 5.57, 49.56], [-1.39, 2.38, 49.52], [-9.73, 3.97, 47.84], [-13.06, 3.98, 47.83], [-13.05, 0.78, 47.84], [-3.05, 0.77, 47.83], [-11.39, 2.37, 46.12], [-1.39, 5.57, 46.12], [-3.06, 0.78, 44.44], [-13.06, 0.78, 44.44], [-13.06, 3.97, 44.44], [-3.06, 3.97, 44.44], [-11.39, 5.57, 42.76], [-1.39, 2.37, 42.76], [-3.06, 3.97, 41.08], [-13.06, 3.97, 41.08], [-13.06, 0.78, 41.08], [-3.06, 0.78, 41.08], [-11.39, 2.37, 39.4], [-1.39, 5.57, 39.4], [-3.06, 0.78, 37.72], [-13.06, 0.78, 37.72], [-13.06, 3.97, 37.72], [-3.06, 3.97, 37.72], [-11.39, 5.57, 36.04], [-1.39, 2.37, 36.04], [-3.04, 3.97, 34.41], [-13.05, 3.99, 34.36], [-13.05, 0.8, 34.38], [-3.05, 0.76, 34.39], [-11.42, 2.47, 32.66], [-1.35, 5.54, 32.7], [-3.14, 0.64, 31.07], [-13.11, 0.86, 31.1], [-12.94, 4.19, 30.76], [-3.16, 3.95, 31.16], [-1.47, 2.47, 29.55], [-4.73, 2.37, 52.67], [-9.59, 0.68, 51.23], [-6.45, 0.75, 51.31], [-6.52, 4.08, 51.24], [-9.67, 4.01, 51.32], [-4.72, 5.57, 49.56], [-8.05, 2.38, 49.52], [-3.07, 3.97, 47.84], [-6.4, 3.98, 47.83], [-6.38, 0.78, 47.84], [-9.72, 0.77, 47.83], [-4.72, 2.37, 46.12], [-8.06, 5.57, 46.12], [-9.72, 0.78, 44.44], [-6.39, 0.78, 44.44], [-6.39, 3.97, 44.44], [-9.72, 3.97, 44.44], [-4.72, 5.57, 42.76], [-8.06, 2.37, 42.76], [-9.72, 3.97, 41.08], [-6.39, 3.97, 41.08], [-6.39, 0.78, 41.08], [-9.72, 0.78, 41.08], [-4.72, 2.37, 39.4], [-8.06, 5.57, 39.4], [-9.72, 0.78, 37.72], [-6.39, 0.78, 37.72], [-6.39, 3.97, 37.72], [-9.72, 3.97, 37.72], [-4.72, 5.57, 36.04], [-8.06, 2.37, 36.04], [-9.72, 4.0, 34.35], [-6.39, 3.96, 34.36], [-6.42, 0.74, 34.38], [-9.74, 0.81, 34.32], [-4.73, 2.33, 32.79], [-8.05, 5.59, 32.64], [-9.9, 0.66, 30.94], [-6.31, 0.83, 31.01], [-6.23, 4.07, 30.97], [-9.7, 3.92, 31.01], [-8.05, 2.33, 29.59]], "largest_force_eV_per_A": 0.041}, "notes_on_the_results": {"warnings": ["r²SCAN inverts InGaSb₂'s bands, at least with spin–orbit coupling, so its shifts are those of its p and s levels at Γ, which were told apart once beforehand. Its edges are less sure for that.", "Alone, the slab of ErAuSn has states deep in its gap, as a face that isn't fully reconstructed does. Its bare levels, the dipole and the work may therefore be far from a real surface's, and so may the line-up where the crystals hardly bond.", "r²SCAN all but closes ErAuSn's gap, so its edges are less sure.", "The joined cell has next to no gap in r²SCAN, so the offsets depend on how the states there are filled."]}, "run_times": ["structure search with the learned potential PET-MAD and D3 (144 atoms): 180 s on 16 vCPUs (Intel Xeon).", "r²SCAN+rVV10 potentials and edges of a bulk crystal in our DFT code, 2 runs (3 to 4 atoms): 4 to 11 s each on 16 vCPUs (AMD EPYC).", "HSE06 band edges of a bulk crystal in our DFT code (4 atoms): 6 s on 16 vCPUs (AMD EPYC).", "HSE06 band edges of a bulk crystal in our DFT code (3 atoms): 78 s on 16 vCPUs (Intel Xeon).", "r²SCAN+rVV10 relaxation of a slab in our DFT code, 5 runs (60 to 144 atoms): 89 to 1,204 s each on 16 vCPUs (Intel Xeon).", "r²SCAN+rVV10 single point of a slab in our DFT code, 5 runs (60 to 144 atoms): 51 to 416 s each on 16 vCPUs (AMD EPYC, Intel Xeon)."]}